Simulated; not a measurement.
{"reaction": "Ir(Me-amd)(CO)2 + SiH3N(CH3)2 → Ir(N(CH3)2)(CO)2 + SiH3N(C(CH3)(NCH3))(CH3)", "what": "Exchange of ligands in the gas: Me-amd on Ir changes places with N(CH3)2 on the Si of SiH3N(CH3)2.", "abbreviations": {"Me-amd": "N,N'-dimethylacetamidinate, C4H9N2"}, "about": "One reaction of two uncharged molecules in the gas. The first is a precursor for atomic layer or chemical vapour deposition, a fragment of one or the product of its earlier exchanges, and the other a co-reactant, etchant, by-product or radical that it may meet. Such reactions run where doses overlap, and are only analogues of those on a surface. The reaction was listed by rule, so the same pair may react faster in another way, and its molecules may never have been made. Each is taken as a monomer, though some, such as BH3 and many of Al's, dimerise. Formulas show which atoms are joined, and no multiple bonds.", "method": {"program": "PySCF 2.15.1, in Gaussian basis sets with density fitting. Elements beyond Kr have scalar-relativistic core potentials, and lighter ones no relativity.", "search": "The learned potential OrbMol-v2 searched each molecule's shapes, conformers and spins. It sought the path from random guesses with the bonds half made, and by drawing the free molecules together, and followed each saddle down on both sides. Isomers of one complex are taken to interconvert freely.", "structures": "The lowest few forms of each molecule and the lowest path's saddles were relaxed in ωB97X-D3(BJ), in def2-TZVP with def2-SVP on C and H. So were that path's intermediates, and the reactants' complex and the deepest one where the potential binds them by over 34 kJ/mol, in one whole spin. That functional also gave the harmonic vibrations (by finite differences), the dipoles, the Mayer bond orders and the Hirshfeld charges, whose free atoms are spherical, spin-restricted Hartree–Fock ones.", "energies": "Single points on those structures in def2-TZVPD, with no counterpoise correction. ωB97M-V is the main method, and each molecule has the spin that is lowest in it. Open shells are unrestricted, and so is a singlet saddle, pair's complex or molecule with a partly filled d shell, where ωB97X-D3(BJ) finds that lower. Those states were tested for stability only in that functional, from which the others start. The d⁰ molecules of Cr, Ru and Os were tested too, unless a doubt says otherwise, but are taken as open shells only where all four functionals prefer that by 8 kJ/mol or more, since exact exchange favours it. Other singlet molecules are restricted and untested. r²SCAN has no exact exchange, and usually puts barriers too low. Spin–orbit coupling is left out, but for the levels of free O, OH and halogen atoms, which are from separate first-order PBE0 runs in our DFT code.", "thermal_terms": "Ideal gases at 1 bar, of rigid rotors with unscaled harmonic vibrations, each in one conformer. The entropy of modes under about 100 cm⁻¹ is damped by Grimme's formula. All the methods share these terms.", "rates": "Transition-state theory from the free reactants over each saddle, with Eckart's tunnelling. That is in series with their meeting, as hard spheres 5 Å across, and with the products' parting, by detailed balance with such a meeting (or for a single product, with its falling apart at kT/h). They're forward rates, in the limit of high pressure, with any complex in a steady state. An error of 10 kJ/mol changes one eightfold at 300 °C. The shared entropies' error can be tenfold too, and isn't in the spread."}, "known_errors": ["Against measurements on small molecules, ωB97M-V missed three of our five marks. Its reaction enthalpies are off by 7 kJ/mol on average (8%) in 27 cases with no transition metal, which passed, and by 20 (24%) in 14 with one, which missed. Its 16 rates of abstraction are off threefold on average, which passed. Its 12 other rates are off twentyfold, and their changes between like cases by 106%, which missed. The worst are its only two of transition metals: Ti(NMe2)4 with NH3 is ten million times too slow, for no known reason, and Fe(CO)4 with H2, which changes spin, 20,000 times too fast. Its 20 activation energies are off by 7 kJ/mol (42%), which missed. In that order CCSD(T), which lacks that Ti case, is off by 6%, 16%, elevenfold, eightfold and 21%. Four more cases have no calculated rate. Nearly all the rates are of silanes and germanes, and none is of Mo, W, Ru, Rh or Ir, nor of an exchange between centres, a silylation, an addition to an oxo or a transfer of O.", "In 47 random cases with a rate, most of them small, a separate search from other random starts gave one over ten times higher in 1 (2%), by 300,000 times, and over ten times lower in 2.", "DFT refines only the potential's lowest saddle for a stage, unless that fails. "], "molecules": {"Ir(Me-amd)(CO)2": {"spin": "singlet", "reacting_bonds": ["Ir–N 2.08 Å, order 0.51; summed over that group's 2 donor atoms, 1.02"], "charges_e": ["Ir +0.06"], "dipole_D": 4.9, "symmetry_number": 1}, "SiH3N(CH3)2": {"spin": "singlet", "reacting_bonds": ["Si–N 1.72 Å, order 1.11"], "charges_e": ["Si +0.34"], "dipole_D": 1.06, "symmetry_number": 1}, "Ir(N(CH3)2)(CO)2": {"spin": "singlet", "reacting_bonds": ["Ir–N 1.91 Å, order 1.10"], "charges_e": ["Ir +0.06"], "dipole_D": 2.87, "symmetry_number": 2}, "SiH3N(C(CH3)(NCH3))(CH3)": {"spin": "singlet", "reacting_bonds": ["Si–N 1.76 Å, order 0.94; summed over that group's 2 donor atoms, 1.14"], "charges_e": ["Si +0.32"], "dipole_D": 3.19, "symmetry_number": 1}}, "reaction_enthalpy_at_298_K_kJ_mol": {"ωB97M-V": 108.2, "PW6B95-D3(BJ)": 99.7, "PBE0-D3(BJ)": 100.4, "r²SCAN-D4": 91.8, "range": "16.4 kJ/mol, 16% of their mean size", "signs": "agree"}, "of_which_zero_point_kJ_mol": 2.2, "reaction_entropy_at_298_K_J_mol_K": -9.4, "ωB97M-V_reaction_free_energy_at_1_bar_kJ_mol": {"100 °C": 111.3, "200 °C": 111.6, "300 °C": 111.7, "400 °C": 111.8}, "paths": [{"whole_spin": "singlet", "tries": 256, "path": "The lowest found. A lower one may exist.", "stages": [{"saddle_between": "the reactants' complex and an intermediate with both the old and the new bonds, by descents on the potential, whose saddle is like this one", "imaginary_mode_cm-1": "56i", "enthalpy_over_the_free_reactants_at_298_K_kJ_mol": {"ωB97M-V": 20.3, "PW6B95-D3(BJ)": 32.3, "PBE0-D3(BJ)": 28.2, "r²SCAN-D4": 23.6, "range": "12.0 kJ/mol, 46% of their mean size", "signs": "agree"}, "of_which_zero_point_kJ_mol": 8.6, "entropy_at_298_K_J_mol_K": -220.6, "parting": ["Ir–N 2.10 Å, order 0.46; summed over that group's 2 donor atoms, 0.66", "Si–N 1.78 Å, order 0.91"], "forming": ["Ir–N 2.35 Å, order 0.20", "Si–N 2.71 Å, order 0.09"], "charge_on_the_first_reactants_atoms_e": -0.09, "structure_Å": "Ir 0.00 0.00 0.00; C -0.26 -2.52 2.05; H -0.02 -2.76 3.10; H 0.05 -3.39 1.42; H -1.35 -2.43 1.96; N 0.35 -1.29 1.62; C 1.65 -1.01 1.79; C 2.57 -1.92 2.56; H 3.58 -1.51 2.63; H 2.61 -2.91 2.08; H 2.18 -2.07 3.58; N 1.99 0.13 1.21; C 3.37 0.53 1.05; H 3.40 1.49 0.52; H 3.88 0.68 2.02; H 3.95 -0.20 0.46; C -0.60 -1.32 -1.10; O -0.99 -2.19 -1.76; C -0.13 1.20 -1.41; O -0.20 1.95 -2.28; C -1.76 1.03 2.32; H -2.57 0.83 1.61; H -1.46 0.09 2.80; H -2.13 1.73 3.10; N -0.60 1.61 1.60; C -1.02 2.86 0.95; H -1.40 3.60 1.69; H -0.17 3.31 0.41; H -1.82 2.66 0.22; Si 0.72 1.97 2.74; H 1.04 0.83 3.63; H 0.11 3.00 3.64; H 1.85 2.64 2.07"}, {"saddle_between": "an intermediate with both the old and the new bonds and the products' complex, by descents on the potential, whose saddle is like this one", "imaginary_mode_cm-1": "56i", "enthalpy_over_the_free_reactants_at_298_K_kJ_mol": {"ωB97M-V": 60.1, "PW6B95-D3(BJ)": 67.7, "PBE0-D3(BJ)": 68.9, "r²SCAN-D4": 63.9, "range": "8.8 kJ/mol, 14% of their mean size", "signs": "agree"}, "of_which_zero_point_kJ_mol": 7.7, "entropy_at_298_K_J_mol_K": -225.4, "parting": ["Ir–N 2.23 Å, order 0.28", "Si–N 2.99 Å, order 0.04"], "forming": ["Ir–N 2.04 Å, order 0.57", "Si–N 1.82 Å, order 0.82; summed over that group's 2 donor atoms, 0.94"], "charge_on_the_first_reactants_atoms_e": 0.13, "structure_Å": "Ir 0.00 0.00 0.00; C 2.79 -0.66 -3.77; H 3.04 0.38 -3.51; H 3.71 -1.27 -3.71; H 2.43 -0.67 -4.80; N 1.73 -1.15 -2.90; C 1.95 -1.50 -1.71; C 3.27 -1.53 -0.98; H 4.01 -0.92 -1.51; H 3.65 -2.56 -0.91; H 3.15 -1.14 0.04; N 0.77 -1.86 -0.95; C 0.98 -2.92 0.06; H 1.37 -3.84 -0.40; H 0.01 -3.13 0.52; H 1.67 -2.59 0.85; C 1.43 1.06 -0.61; O 2.27 1.74 -0.98; C -0.73 1.44 0.88; O -1.20 2.32 1.45; C -2.88 -0.80 0.08; H -2.87 -0.47 -0.97; H -3.30 0.04 0.68; H -3.60 -1.64 0.17; N -1.56 -1.21 0.52; C -1.61 -1.61 1.91; H -0.61 -1.90 2.28; H -2.28 -2.49 2.05; H -1.98 -0.81 2.59; Si -0.59 -2.31 -2.08; H 0.00 -3.17 -3.15; H -1.53 -3.17 -1.34; H -1.25 -1.12 -2.64"}], "lowest_complexes_found": [{"what": "an intermediate with both the old and the new bonds", "enthalpy_over_the_free_reactants_at_298_K_kJ_mol": {"ωB97M-V": -12.7, "PW6B95-D3(BJ)": -7.6, "PBE0-D3(BJ)": -9.3, "r²SCAN-D4": -9.5, "range": "5.1 kJ/mol, 52% of their mean size", "signs": "agree"}, "entropy_at_298_K_J_mol_K": -242.0, "parting": ["Ir–N 2.09 Å, order 0.45", "Si–N 2.00 Å, order 0.62"], "forming": ["Ir–N 2.11 Å, order 0.44", "Si–N 1.86 Å, order 0.76"], "charge_on_the_first_reactants_atoms_e": 0.15}]}], "rates": {"°C": [100, 200, 300, 400], "log10_rate_constant_cm3_per_molecule_and_s": {"ωB97M-V": [-26.6, -24.5, -23.2, -22.2], "PW6B95-D3(BJ)": [-27.6, -25.4, -23.9, -22.8], "PBE0-D3(BJ)": [-27.8, -25.5, -24.0, -22.9], "r²SCAN-D4": [-27.1, -25.0, -23.5, -22.5], "range": [1.2, 1.0, 0.8, 0.7]}, "ωB97M-V_log10_chance_per_collision": [-17.0, -15.1, -13.7, -12.8], "ωB97M-V_limited_at_300_°C_by": "a saddle", "ωB97M-V_tunnelling_factor_at_the_highest_saddle": [1.0, 1.0, 1.0, 1.0]}, "doubts": ["Some of these results are doubtful; see the notes after them."], "notes_on_the_results": {"doubts": ["Only one of the two searches found the lowest saddle, and it found no other near it. So this pair's saddles are easily missed, and a far lower one may exist."]}, "run_times": ["search over shapes, conformers and spins, with the learned potential OrbMol-v2, 4 runs (13 to 20 atoms): 20 to 140 s each on 4 vCPUs (AMD EPYC, Intel Xeon).", "ωB97X-D3(BJ) relaxations and vibrations, and single points in four functionals, in PySCF (20 atoms): 1,633 s on 16 vCPUs (AMD EPYC).", "ωB97X-D3(BJ) relaxations and vibrations, and single points in four functionals, in PySCF (13 atoms): 245 s on 4 vCPUs (AMD EPYC).", "ωB97X-D3(BJ) relaxations and vibrations, and single points in four functionals, in PySCF, 2 runs (14 to 19 atoms): 588 to 974 s each on 8 vCPUs (AMD EPYC, Intel Xeon).", "search for a reaction's path, with the learned potential OrbMol-v2, 3 runs (33 atoms): 1,902 to 2,514 s each on 16 vCPUs (AMD EPYC, Intel Xeon).", "ωB97X-D3(BJ) saddle search and vibrations, and single points in four functionals, in PySCF, 2 runs (33 atoms): 3,139 to 4,802 s each on 32 vCPUs (AMD EPYC).", "ωB97X-D3(BJ) relaxation of a complex, its vibrations, and single points in four functionals, in PySCF (33 atoms): 3,728 s on 32 vCPUs (AMD EPYC)."]}